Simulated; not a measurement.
{"formula": "Ca(OH)I·4H2O", "space_group": "P-1", "property": "effective masses", "method": {"name": "r²SCAN+rVV10 without spin–orbit coupling or phonons, as the bare bands' conductivity masses, averaged over each edge's carriers at 300 K", "program": "The DFT code and BoltzTraP2 26.3.1", "known_error": "In our tests against HSE06 with spin–orbit coupling, r²SCAN's mean masses were 8% off for the electrons of 12 semiconductors and 13% off for the holes of nine, which were mostly too light."}, "notes": ["A carrier's mass is the harmonic mean over directions.", "The distance to the next band is the least at one k-point, among the states within 0.1 eV of the edge.", "Spin–orbit coupling on its heavy atoms can change the masses markedly.", "Values are capped at 50 mₑ. A heavier mass is only rough, and the interpolation's noise can make it far too light.", "Coordinates of k are in the reciprocal axes of the conventional cell.", "The remaining notes are on the crystal's structure and ground state.", "The gap in r²SCAN+rVV10 is typically 20 to 30% too narrow, by our tests.", "With spin–orbit coupling a gap in r²SCAN+rVV10 is usually too narrow, so it needn't be nearer the real one than the gap without."], "caution": "Some of these results are doubtful; see the notes after them.", "values": {"electron_mass_mₑ": 0.4, "electron_masses_by_direction_mₑ": {"at 17° from a": 0.35, "at 13° from the normal to the ac plane": 0.4, "at 11° from the normal to the ab plane": 0.47}, "electron_mass_within_layers_mₑ": 0.38, "electron_density_of_states_mass_mₑ": 0.4, "effective_density_of_conduction_states_at_300_K_per_cm3": 6.3e+18, "conduction_bottom_at": "Γ", "distance_to_the_next_conduction_band_eV": 1.41, "hole_mass_mₑ": 1.6, "hole_masses_by_direction_mₑ": {"at 14° from the normal to the ac plane": 0.59, "at 14° from a": 6.1, "normal to the ab plane": "over 50"}, "hole_mass_within_layers_mₑ": 1.1, "hole_density_of_states_mass_mₑ": 6.1, "effective_density_of_valence_states_at_300_K_per_cm3": 3.8e+20, "valence_top_at": "near k = (0.26, 0.17, −0.02)", "distance_to_the_next_valence_band_eV": 0.58}, "structure": {"cell": {"a": 5.633, "b": 7.471, "c": 8.179, "alpha": 89.8, "beta": 86.31, "gamma": 72.42}, "sites": [["Ca", "2i", 0.1721, 0.2131, 0.4881], ["O", "2i", 0.1205, 0.9308, 0.6425], ["O", "2i", 0.1612, 0.5134, 0.6396], ["O", "2i", 0.1986, 0.6843, 0.322], ["O", "2i", 0.4612, 0.338, 0.3402], ["O", "2i", 0.4564, 0.9199, 0.3508], ["H", "2i", 0.0613, 0.9486, 0.7577], ["H", "2i", 0.1077, 0.5087, 0.7548], ["H", "2i", 0.1453, 0.6983, 0.2098], ["H", "2i", 0.2869, 0.8296, 0.645], ["H", "2i", 0.3029, 0.547, 0.3315], ["H", "2i", 0.311, 0.5582, 0.6444], ["H", "2i", 0.3636, 0.8263, 0.3396], ["H", "2i", 0.4486, 0.312, 0.2252], ["H", "2i", 0.4803, 0.0683, 0.7615], ["I", "2i", 0.1664, 0.2166, 0.0086]], "relaxed_in": "r²SCAN+rVV10", "starting_structure": "a guess, made by putting other elements into another crystal's structure, and relaxing or resizing it with learned potentials"}, "ground_state": {"method": "r²SCAN+rVV10", "program": "dft", "energy_above_hull_meV_per_atom": 0, "magnetic_order": "none"}, "notes_on_the_results": {"notes": ["Holes, whose edge lies at a point near k = (0.26, 0.17, −0.02): 0.59 mₑ at 14° from the normal to the ac plane, 6.11 at 14° from a and 540 normal to the ab plane, with a harmonic mean of 1.60. Within the layers the mass runs from 0.59 mₑ at 14° from the normal to the ac plane to 6.11 at 14° from a, with a harmonic mean of 1.07. Their density-of-states mass, with all bands and valleys, is 6.10 mₑ. At the edge's own wavevector, the next band lies 0.85 eV lower. Among the states within 0.1 eV of the edge, that vertical distance falls to about 0.58 eV.", "With spin–orbit coupling the valence top is at Γ, so the holes' masses may differ from these."]}, "run_times": {"this_property": ["r²SCAN+rVV10 single point with band energies, 6 runs (32 atoms, 32 k-points): from 6 s (bands at 1 k-point) to 44 s (bands at 320 k-points) on 16 vCPUs (Intel Xeon), summing to 2.5 min.", "BoltzTraP2, band interpolation and Boltzmann transport (32 atoms, 2 bands, 611 irreducible k-points): 5 s on 4 vCPUs (AMD EPYC).", "Together these used 41 vCPU-minutes."]}}